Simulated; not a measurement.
{"series": "The ideal strength of 1T crystals in shear on (0 0 0 1) along [-1 1 0 0]", "what_changes": "the crystal", "about": "These values are gathered from the members' own records, and the series may have further members that aren't given here. A pair of members is compared in the methods that have both. The methods disagree on it if two put it in opposite orders, each by more than any stated margin, and it's otherwise too close to tell if one is within that margin. Signs are counted likewise. A percentage is null where the mean size is within the margin. Agreement between methods doesn't show that they're right.", "quantities": [{"quantity": "the peak stress, in GPa", "methods_and_checks": ["The ideal strength is the first peak of the true stress against the engineering strain, along a path that keeps the cell's periodicity and the symmetry that the load leaves. It is an upper bound for a crystal with no defects, and real ones usually fail far below it. Each functional followed its own path in VASP 6.6.1 (a patched build), but any value of HSE06's is an estimate from a single point. On the cases calculated so far, the main method missed its check against published measurements, most of them taken from abstracts or at second hand: a crystal's lowest limit in shear differed from the stress at an indenter's first pop-in by 38% (1.9 GPa) at the median of 22 crystals, and was the higher in 12, and the order was right in 83% of the pairs whose measurements differ by over 30%. "], "members": [{"member": "1T-ZrS2", "r2SCAN+rVV10": 0.89, "rev-vdW-DF2": 0.9}, {"member": "1T-SnS2", "r2SCAN+rVV10": 0.94, "rev-vdW-DF2": 1.0}, {"member": "1T-HfS2"}]}, {"quantity": "the strain at the peak, in per cent", "methods_and_checks": ["The ideal strength is the first peak of the true stress against the engineering strain, along a path that keeps the cell's periodicity and the symmetry that the load leaves. It is an upper bound for a crystal with no defects, and real ones usually fail far below it. Each functional followed its own path in VASP 6.6.1 (a patched build), but any value of HSE06's is an estimate from a single point. On the cases calculated so far, the main method missed its check against published measurements, most of them taken from abstracts or at second hand: a crystal's lowest limit in shear differed from the stress at an indenter's first pop-in by 38% (1.9 GPa) at the median of 22 crystals, and was the higher in 12, and the order was right in 83% of the pairs whose measurements differ by over 30%. "], "members": [{"member": "1T-ZrS2", "r2SCAN+rVV10": 12.2, "rev-vdW-DF2": 12.2, "optB88-vdW": 12.2}, {"member": "1T-SnS2", "r2SCAN+rVV10": 12.2, "rev-vdW-DF2": 12.2, "optB88-vdW": 12.2}, {"member": "1T-HfS2", "r2SCAN+rVV10": 12.2, "rev-vdW-DF2": 12.1, "optB88-vdW": 12.2}], "agreement": {"margin": 2.0, "all methods": {"on_each_member's_sign": {"agree": 3, "disagree": 0}, "on_each_pair's_order": {"agree": 0, "disagree": 0, "too_close_to_tell": 3}}, "rev-vdW-DF2 against r2SCAN+rVV10": {"on_each_member's_sign": {"agree": 3, "disagree": 0}, "on_each_pair's_order": {"agree": 0, "disagree": 0, "too_close_to_tell": 3}, "mean_difference": -0.0333, "mean_absolute_difference_as_percent_of_the_mean_size": 0.3, "mean_absolute_difference_in_changes_between_members_as_percent_of_their_mean_size": null}, "optB88-vdW against r2SCAN+rVV10": {"on_each_member's_sign": {"agree": 3, "disagree": 0}, "on_each_pair's_order": {"agree": 0, "disagree": 0, "too_close_to_tell": 3}, "mean_difference": 0.0, "mean_absolute_difference_as_percent_of_the_mean_size": 0.0, "mean_absolute_difference_in_changes_between_members_as_percent_of_their_mean_size": null}}}]}